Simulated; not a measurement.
{"material": "amorphous Si₅₁Al₃₀La₁₉ oxynitride with 39% N", "family": "silicate, aluminate and oxynitride glasses", "design": {"Al": 30, "Mg": 0, "Sr": 0, "La": 19, "Y": 0, "Sc": 0, "Ta": 0, "Ti": 0, "nitrogen": 39}, "nominal_atomic_percent": {"Si": 20.66, "Al": 12.15, "La": 7.7, "O": 36.29, "N": 23.2}, "method": "One small cell of this glass, which a learned potential quenched from the melt. r²SCAN in the DFT code relaxed the atoms without spin, in a cell whose volume the potential had set, and HSE06 was run on the result. A gap lies between a cell's highest filled and lowest empty levels at Γ, so tail and defect states count. The formation energy is from the elements' crystals and O₂ and N₂ molecules, with no correction. The quench is many orders of magnitude faster than any real melt's, and the glass has no hydrogen or pores, so a deposited film may be denser or lighter. This composition may crystallise, unmix or lose nitrogen when it is really melted.", "check_against_measurements": "None of these values has been checked against measurements.", "atoms_in_the_cell": {"Al": 9, "La": 6, "N": 19, "O": 28, "Si": 17}, "shows_crystalline_order": false, "formation_energy_ev_per_atom": -2.293, "r2scan_gap_ev": 3.192, "hse06_gap_ev": 4.495, "relaxation": {"converged": true, "steps": 8, "energy_change_ev": -0.12, "largest_force_left_ev_per_angstrom": 0.032}, "structure_from_the_learned_potential": {"cubic_cell_side_angstrom": 10.08, "positions_angstrom": {"Al": [[0.028, 4.073, 6.717], [0.737, 2.861, 4.345], [6.578, 9.169, 0.212], [9.759, 7.193, 6.479], [8.312, 7.706, 2.196], [6.646, 4.836, 8.487], [6.67, 1.638, 8.436], [9.274, 9.977, 7.489], [2.017, 1.011, 6.416]], "La": [[3.642, 3.75, 1.88], [6.792, 1.684, 2.246], [7.647, 5.256, 4.585], [2.452, 8.019, 8.078], [3.283, 0.217, 3.214], [9.583, 9.768, 4.206]], "N": [[5.409, 1.3, 7.136], [0.752, 9.66, 1.791], [2.977, 5.587, 4.093], [1.35, 2.031, 0.52], [6.662, 6.193, 7.151], [5.163, 3.891, 8.006], [4.105, 3.345, 5.38], [4.718, 6.251, 1.908], [3.318, 8.029, 3.724], [8.491, 8.511, 6.626], [5.47, 8.402, 6.902], [3.638, 5.851, 6.829], [2.404, 7.656, 0.474], [0.091, 9.576, 9.132], [7.636, 8.19, 9.102], [2.772, 4.167, 9.447], [6.153, 3.92, 2.426], [9.338, 3.001, 5.44], [0.145, 3.469, 8.457]], "O": [[6.557, 5.411, 0.018], [1.347, 3.698, 2.815], [1.183, 7.433, 5.518], [0.515, 0.11, 6.404], [7.473, 9.168, 1.746], [4.975, 0.109, 4.703], [4.96, 8.561, 0.436], [3.231, 9.805, 6.599], [1.543, 4.124, 5.747], [7.572, 3.267, 8.894], [4.213, 6.39, 9.228], [7.456, 6.224, 2.307], [6.786, 3.217, 5.98], [2.2, 1.883, 7.901], [8.129, 1.273, 7.285], [9.626, 7.497, 0.814], [6.445, 0.798, 9.914], [0.146, 7.148, 8.254], [0.99, 7.088, 2.832], [4.497, 1.677, 2.045], [1.814, 1.49, 4.697], [9.377, 3.855, 0.936], [7.692, 1.046, 4.573], [8.986, 1.515, 0.17], [5.441, 6.51, 4.746], [9.737, 1.989, 2.88], [8.756, 7.74, 3.874], [9.288, 5.558, 6.239]], "Si": [[4.052, 7.24, 0.593], [4.886, 9.978, 6.289], [9.052, 3.072, 9.59], [9.335, 8.061, 9.327], [5.172, 2.913, 6.564], [4.265, 6.647, 3.552], [3.871, 4.924, 8.434], [1.982, 7.038, 4.13], [6.292, 5.357, 1.586], [5.179, 6.719, 6.425], [1.705, 2.923, 9.043], [0.331, 0.551, 0.416], [3.115, 4.653, 5.535], [1.113, 8.014, 1.472], [7.126, 7.894, 7.461], [7.984, 2.082, 5.775], [0.388, 2.902, 1.74]]}}, "structure_relaxed_by_dft": {"cubic_cell_side_angstrom": 10.08, "positions_angstrom": {"Al": [[0.025, 4.074, 6.709], [0.733, 2.844, 4.342], [6.579, 9.159, 0.197], [9.767, 7.197, 6.471], [8.308, 7.709, 2.197], [6.623, 4.826, 8.496], [6.638, 1.654, 8.437], [9.273, 9.988, 7.492], [2.019, 0.994, 6.432]], "La": [[3.687, 3.747, 1.911], [6.826, 1.673, 2.274], [7.625, 5.285, 4.58], [2.468, 8.038, 8.117], [3.289, 0.272, 3.197], [9.585, 9.761, 4.221]], "N": [[5.401, 1.299, 7.111], [0.714, 9.661, 1.796], [2.964, 5.603, 4.093], [1.329, 2.031, 0.513], [6.662, 6.188, 7.162], [5.148, 3.879, 8.013], [4.116, 3.364, 5.36], [4.75, 6.265, 1.921], [3.305, 8.045, 3.685], [8.498, 8.513, 6.616], [5.487, 8.404, 6.893], [3.64, 5.841, 6.833], [2.421, 7.674, 0.515], [0.086, 9.578, 9.14], [7.642, 8.169, 9.095], [2.749, 4.166, 9.443], [6.17, 3.933, 2.464], [9.341, 3.0, 5.434], [0.146, 3.444, 8.442]], "O": [[6.558, 5.425, 0.025], [1.369, 3.675, 2.819], [1.176, 7.443, 5.504], [0.53, 0.077, 6.427], [7.465, 9.159, 1.731], [4.982, 0.12, 4.682], [4.963, 8.536, 0.385], [3.236, 9.778, 6.6], [1.549, 4.126, 5.762], [7.569, 3.274, 8.921], [4.202, 6.374, 9.239], [7.497, 6.199, 2.306], [6.786, 3.225, 5.968], [2.218, 1.878, 7.903], [8.119, 1.278, 7.287], [9.638, 7.489, 0.799], [6.436, 0.776, 9.888], [0.176, 7.145, 8.245], [0.957, 7.125, 2.848], [4.546, 1.687, 2.008], [1.796, 1.468, 4.712], [9.395, 3.86, 0.935], [7.694, 1.04, 4.589], [8.968, 1.51, 0.168], [5.426, 6.521, 4.751], [9.717, 1.997, 2.873], [8.707, 7.735, 3.885], [9.288, 5.562, 6.236]], "Si": [[4.058, 7.227, 0.606], [4.881, 9.975, 6.268], [9.065, 3.063, 9.591], [9.347, 8.054, 9.319], [5.173, 2.917, 6.546], [4.251, 6.667, 3.552], [3.852, 4.922, 8.443], [1.981, 7.063, 4.12], [6.313, 5.354, 1.6], [5.173, 6.714, 6.434], [1.708, 2.906, 9.045], [0.304, 0.551, 0.425], [3.107, 4.657, 5.526], [1.099, 8.023, 1.477], [7.133, 7.89, 7.453], [7.981, 2.089, 5.773], [0.39, 2.907, 1.749]]}}, "run_times": ["a learned potential's quench at 7 K/ps in LAMMPS, 4 melts to a run, 4 runs (400 atoms): 4,676 to 4,713 s each on 4 vCPUs (AMD EPYC).", "a learned potential's quench of 6 small cells in LAMMPS (79 atoms): 247 s on 4 vCPUs (AMD EPYC).", "r²SCAN relaxation, 6 runs (79 atoms): 23 to 71 s each on 16 vCPUs (AMD EPYC, Intel Xeon).", "r²SCAN single point, 6 runs (79 atoms): 6 to 14 s each on 16 vCPUs (AMD EPYC).", "HSE06 single point, 6 runs (79 atoms): 12 to 36 s each on 16 vCPUs (AMD EPYC, Intel Xeon)."]}